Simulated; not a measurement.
{"series": "Local modes of N_O–Si_Hf(+3) across hosts", "what_changes": "the host", "about": "These values are gathered from the members' own records, and the series may have further members that aren't given here. A pair of members is compared in the methods that have both. The methods disagree on it if two put it in opposite orders, each by more than any stated margin, and it's otherwise too close to tell if one is within that margin. Signs are counted likewise. A percentage is null where the mean size is within the margin. Agreement between methods doesn't show that they're right.", "quantities": [{"quantity": "the harmonic wavenumber of the highest local vibrational mode of the defect's light atoms and their neighbours, in cm⁻¹", "methods_and_checks": ["Plane-wave PAW DFT in VASP, by finite displacements, in cells of 64 to 224 sites. Each method relaxes the defect itself, on one fixed lattice. A mode counts as local only outside the host's phonon bands, so a defect with none may still vibrate faster than one whose mode lies in a gap between them. Another method's value is for the mode that is highest in r²SCAN, though it may not be that method's own highest. It's r²SCAN's value times their ratio, which may be from a smaller cell or fewer k-points. A small v is a vacancy. For modes of heavier atoms, r²SCAN passed a check against 45 measured lines in semiconductors, with none in an oxide. It found no mode for one. Its harmonic values of the rest were 2.0% off on average and 9% at worst, and its changes between defects in one host were 8% off, with the right sign in 269 of the 270 that were over 3%. HSE06 was about 2% off, and PBEsol and RPBE 3 to 4% too low."], "members": [{"member": "Hf₀.₅Zr₀.₅O₂ in hafnia's polar orthorhombic form, with Hf and Zr in alternate (001) planes", "note": "In r²SCAN it lies 23% above the host's phonon bands. The light atom with the largest share is N (62%), which is nearest to O at 1.46 Å and O at 1.47 Å.", "r²SCAN": 964.0, "HSE06": 1027.0, "PBEsol": 950.0, "RPBE": 929.0}, {"member": "monoclinic HfO₂", "note": "In r²SCAN it lies 23% above the host's phonon bands. The light atom with the largest share is N (58%), which is nearest to O at 1.41 Å and O at 1.46 Å.", "r²SCAN": 1011.0, "HSE06": 1069.0, "PBEsol": 999.0, "RPBE": 985.0}, {"member": "polar orthorhombic HfO₂", "note": "In r²SCAN it lies 22% above the host's phonon bands. The light atom with the largest share is N (62%), which is nearest to O at 1.46 Å and O at 1.47 Å.", "r²SCAN": 958.0, "HSE06": 1023.0, "PBEsol": 947.0, "RPBE": 927.0}], "agreement": {"margin": 10.0, "all methods": {"on_each_member's_sign": {"agree": 3, "disagree": 0}, "on_each_pair's_order": {"agree": 2, "disagree": 0, "too_close_to_tell": 1}}, "HSE06 against r²SCAN": {"on_each_member's_sign": {"agree": 3, "disagree": 0}, "on_each_pair's_order": {"agree": 2, "disagree": 0, "too_close_to_tell": 1}, "mean_difference": 62.0, "mean_absolute_difference_as_percent_of_the_mean_size": 6.3, "mean_absolute_difference_in_changes_between_members_as_percent_of_their_mean_size": 13.2}, "PBEsol against r²SCAN": {"on_each_member's_sign": {"agree": 3, "disagree": 0}, "on_each_pair's_order": {"agree": 2, "disagree": 0, "too_close_to_tell": 1}, "mean_difference": -12.3, "mean_absolute_difference_as_percent_of_the_mean_size": 1.3, "mean_absolute_difference_in_changes_between_members_as_percent_of_their_mean_size": 5.7}, "RPBE against r²SCAN": {"on_each_member's_sign": {"agree": 3, "disagree": 0}, "on_each_pair's_order": {"agree": 2, "disagree": 0, "too_close_to_tell": 1}, "mean_difference": -30.7, "mean_absolute_difference_as_percent_of_the_mean_size": 3.1, "mean_absolute_difference_in_changes_between_members_as_percent_of_their_mean_size": 17.0}}}]}